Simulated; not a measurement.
{"series": "A film of polar (Pca2₁) Hf₀.₅Zr₀.₅O₂ (001), 8 cation planes thick, at the polar bulk's lattice, between Pt(111) electrodes, polarised upwards, with one O moved from the film's outermost layer into the electrode", "what_changes": "the defect's depth, from the bottom", "about": "These values are gathered from the members' own records, and the series may have further members that aren't given here. A pair of members is compared in the methods that have both. The methods disagree on it if two put it in opposite orders, each by more than any stated margin, and it's otherwise too close to tell if one is within that margin. Signs are counted likewise. A percentage is null where the mean size is within the margin. Agreement between methods doesn't show that they're right.", "quantities": [{"quantity": "the energy to make the defect, in eV", "methods_and_checks": ["Each is a shorted, periodic stack at 0 K, relaxed in r²SCAN+rVV10 in VASP from one domain, with interfaces that the learned potential PET-MAD proposed. The other methods are single points on that structure. The electrodes are strained onto the film, by amounts and in cells that can differ between members. An alloy is one ordered arrangement. A stack with an electrode of pure Fe, Co or Ni has collinear spin, and any other has no spin, even if it's magnetic. A defect can trade electrons with the electrodes, and a charged one is then a sheet of charge, which can cost more than a dilute one would. Against measurements of which electrode takes more oxygen from Hf₀.₅Zr₀.₅O₂, three of four pairs are in the right order, which just misses our mark. TiN rightly comes before RuO₂, Mo and Pt, but W wrongly comes after Pt, by 0.3 eV (9%). Faces of nearly the same energy can have very different barriers, and the search can miss a lower one. Between HfO₂, Hf₀.₅Zr₀.₅O₂ and ZrO₂ on one electrode, beyond the usual shift between those films, 30% of the barriers differed by over 0.25 eV (14% of their mean), and the worst by 2.5 eV, which can reverse the change on switching. So such a difference may come from the face that was found, and not from the film or electrode."], "members": [{"member": "at the bottom face", "note": "There is one in 53 Å², and the emptied site is -1.2 Å above the bottom cation plane and the atom is -4.8 Å above the bottom cation plane. It has doubts on a distorted electrode.", "r²SCAN+rVV10": 3.04, "PBEsol": 3.18, "LDA": 3.15, "RPBE": 3.08}, {"member": "at the top face", "note": "There is one in 53 Å², and the emptied site is 17.8 Å above the bottom cation plane and the atom is 21.6 Å above the bottom cation plane. It has doubts on a distorted electrode.", "r²SCAN+rVV10": 3.9, "PBEsol": 3.73, "LDA": 3.69, "RPBE": 3.75}], "agreement": {"margin": 0.05, "all methods": {"on_each_member's_sign": {"agree": 2, "disagree": 0}, "on_each_pair's_order": {"agree": 1, "disagree": 0}}, "PBEsol against r²SCAN+rVV10": {"on_each_member's_sign": {"agree": 2, "disagree": 0}, "on_each_pair's_order": {"agree": 1, "disagree": 0}, "mean_difference": -0.015, "mean_absolute_difference_as_percent_of_the_mean_size": 4.5, "mean_absolute_difference_in_changes_between_members_as_percent_of_their_mean_size": 36.0}, "LDA against r²SCAN+rVV10": {"on_each_member's_sign": {"agree": 2, "disagree": 0}, "on_each_pair's_order": {"agree": 1, "disagree": 0}, "mean_difference": -0.05, "mean_absolute_difference_as_percent_of_the_mean_size": 4.6, "mean_absolute_difference_in_changes_between_members_as_percent_of_their_mean_size": 37.2}, "RPBE against r²SCAN+rVV10": {"on_each_member's_sign": {"agree": 2, "disagree": 0}, "on_each_pair's_order": {"agree": 1, "disagree": 0}, "mean_difference": -0.055, "mean_absolute_difference_as_percent_of_the_mean_size": 2.7, "mean_absolute_difference_in_changes_between_members_as_percent_of_their_mean_size": 22.1}}}]}